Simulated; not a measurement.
{"series": "Reactions of Ru(acac)2(CO)2 in the gas: exchange at Ru–acac", "what_changes": "the other molecule", "about": "These values are gathered from the members' own records, and the series may have further members that aren't given here. A pair of members is compared in the methods that have both. The methods disagree on it if two put it in opposite orders, each by more than any stated margin, and it's otherwise too close to tell if one is within that margin. Signs are counted likewise. A percentage is null where the mean size is within the margin. Agreement between methods doesn't show that they're right.", "quantities": [{"quantity": "the reaction's enthalpy at 298 K, in kJ/mol", "methods_and_checks": ["Single points in def2-TZVPD in PySCF, on ωB97X-D3(BJ) structures (or in a few cases ωB97X-V's) that the learned potential OrbMol-v2 proposed, with harmonic thermal terms. Each is one reaction of free molecules in the gas, which was listed by rule, and the pair may react faster in another way. Against measurements on small molecules, ωB97M-V missed three of our five marks. Its reaction enthalpies are off by 7 kJ/mol on average (8%) in 27 cases with no transition metal, which passed, and by 20 (24%) in 14 with one, which missed. Its 16 rates of abstraction are off threefold on average, which passed. Its 12 other rates are off twentyfold, and their changes between like cases by 106%, which missed. The worst are its only two of transition metals: Ti(NMe2)4 with NH3 is ten million times too slow, for no known reason, and Fe(CO)4 with H2, which changes spin, 20,000 times too fast. Its 20 activation energies are off by 7 kJ/mol (42%), which missed. In that order CCSD(T), which lacks that Ti case, is off by 6%, 16%, elevenfold, eightfold and 21%. Four more cases have no calculated rate. Nearly all the rates are of silanes and germanes, and none is of Mo, W, Ru, Rh or Ir, nor of an exchange between centres, a silylation, an addition to an oxo or a transfer of O."], "members": [{"member": "Ru(acac)2(CO)2 + (CH3)2NNH2 → Ru(CH3N(CH3)NH)(acac)(CO)2 + Hacac (acac is acetylacetonate, C5H7O2)", "ωB97M-V": 69.6, "PW6B95-D3(BJ)": 61.7, "PBE0-D3(BJ)": 56.6, "r²SCAN-D4": 58.5}, {"member": "Ru(acac)2(CO)2 + (CH3)3CNH2 → Ru((CH3)3CNH)(acac)(CO)2 + Hacac (acac is acetylacetonate, C5H7O2)", "ωB97M-V": 136.6, "PW6B95-D3(BJ)": 120.6, "PBE0-D3(BJ)": 110.3, "r²SCAN-D4": 117.0}, {"member": "Ru(acac)2(CO)2 + Al(CH3)2Cl → Ru(acac)Cl(CO)2 + Al(acac)(CH3)2 (acac is acetylacetonate, C5H7O2)", "note": "Its own record has doubts.", "ωB97M-V": -24.3, "PW6B95-D3(BJ)": -35.7, "PBE0-D3(BJ)": -35.3, "r²SCAN-D4": -24.9}, {"member": "Ru(acac)2(CO)2 + Al(CH3)3 → Ru(acac)(CH3)(CO)2 + Al(acac)(CH3)2 (acac is acetylacetonate, C5H7O2)", "ωB97M-V": -131.3, "PW6B95-D3(BJ)": -146.7, "PBE0-D3(BJ)": -146.9, "r²SCAN-D4": -140.4}, {"member": "Ru(acac)2(CO)2 + AlCl3 → Ru(acac)Cl(CO)2 + Al(acac)Cl2 (acac is acetylacetonate, C5H7O2)", "note": "Its own record has doubts.", "ωB97M-V": -67.6, "PW6B95-D3(BJ)": -79.0, "PBE0-D3(BJ)": -79.6, "r²SCAN-D4": -67.8}, {"member": "Ru(acac)2(CO)2 + AlH(CH3)2 → RuH(acac)(CO)2 + Al(acac)(CH3)2 (acac is acetylacetonate, C5H7O2)", "ωB97M-V": -191.7, "PW6B95-D3(BJ)": -202.9, "PBE0-D3(BJ)": -205.1, "r²SCAN-D4": -196.0}, {"member": "Ru(acac)2(CO)2 + AlH3 → RuH(acac)(CO)2 + AlH2(acac) (acac is acetylacetonate, C5H7O2)", "note": "Its own record has doubts.", "ωB97M-V": -190.7, "PW6B95-D3(BJ)": -203.7, "PBE0-D3(BJ)": -205.7, "r²SCAN-D4": -196.7}, {"member": "Ru(acac)2(CO)2 + BCl3 → Ru(acac)Cl(CO)2 + BCl2OC(CH3)(CHC(CH3)(O)) (acac is acetylacetonate, C5H7O2)", "note": "Its own record has doubts.", "ωB97M-V": -28.5, "PW6B95-D3(BJ)": -34.7, "PBE0-D3(BJ)": -38.8, "r²SCAN-D4": -21.2}, {"member": "Ru(acac)2(CO)2 + BH3 → RuH(acac)(CO)2 + BH2OC(CH3)(CHC(CH3)(O)) (acac is acetylacetonate, C5H7O2)", "note": "Its own record has doubts.", "ωB97M-V": -109.1, "PW6B95-D3(BJ)": -125.4, "PBE0-D3(BJ)": -131.1, "r²SCAN-D4": -111.9}, {"member": "Ru(acac)2(CO)2 + CH3CH(CH3)OH → Ru(CH3CH(CH3)O)(acac)(CO)2 + Hacac (acac is acetylacetonate, C5H7O2)", "ωB97M-V": 146.0, "PW6B95-D3(BJ)": 132.7, "PBE0-D3(BJ)": 124.8, "r²SCAN-D4": 125.8}, {"member": "Ru(acac)2(CO)2 + CH3OH → Ru(CH3O)(acac)(CO)2 + Hacac (acac is acetylacetonate, C5H7O2)", "ωB97M-V": 150.8, "PW6B95-D3(BJ)": 138.3, "PBE0-D3(BJ)": 132.0, "r²SCAN-D4": 135.4}, {"member": "Ru(acac)2(CO)2 + H2O2 → Ru(acac)(OOH)(CO)2 + Hacac (acac is acetylacetonate, C5H7O2)", "note": "Its own record has doubts.", "ωB97M-V": 89.3, "PW6B95-D3(BJ)": 82.2, "PBE0-D3(BJ)": 81.9, "r²SCAN-D4": 75.4}, {"member": "Ru(acac)2(CO)2 + HCOOH → Ru(HCOO)(acac)(CO)2 + Hacac (acac is acetylacetonate, C5H7O2)", "ωB97M-V": 34.9, "PW6B95-D3(BJ)": 32.8, "PBE0-D3(BJ)": 33.7, "r²SCAN-D4": 33.7}, {"member": "Ru(acac)2(CO)2 + HCl → Ru(acac)Cl(CO)2 + Hacac (acac is acetylacetonate, C5H7O2)", "ωB97M-V": 68.5, "PW6B95-D3(BJ)": 57.3, "PBE0-D3(BJ)": 50.1, "r²SCAN-D4": 67.6}, {"member": "Ru(acac)2(CO)2 + HI → Ru(acac)I(CO)2 + Hacac (acac is acetylacetonate, C5H7O2)", "ωB97M-V": 33.5, "PW6B95-D3(BJ)": 18.9, "PBE0-D3(BJ)": 13.9, "r²SCAN-D4": 39.0}, {"member": "Ru(acac)2(CO)2 + HN(CH3)2 → Ru(N(CH3)2)(acac)(CO)2 + Hacac (acac is acetylacetonate, C5H7O2)", "ωB97M-V": 140.9, "PW6B95-D3(BJ)": 124.8, "PBE0-D3(BJ)": 114.0, "r²SCAN-D4": 118.4}, {"member": "Ru(acac)2(CO)2 + N2H4 → Ru(NH2NH)(acac)(CO)2 + Hacac (acac is acetylacetonate, C5H7O2)", "ωB97M-V": 70.7, "PW6B95-D3(BJ)": 62.0, "PBE0-D3(BJ)": 56.5, "r²SCAN-D4": 58.6}, {"member": "Ru(acac)2(CO)2 + Si2H6 → Ru(SiH3)(acac)(CO)2 + SiH3OC(CH3)(CHC(CH3)(O)) (acac is acetylacetonate, C5H7O2)", "note": "Its own record has doubts.", "ωB97M-V": -28.5, "PW6B95-D3(BJ)": -36.6, "PBE0-D3(BJ)": -32.1, "r²SCAN-D4": -16.8}, {"member": "Ru(acac)2(CO)2 + Si2H6 → RuH(acac)(CO)2 + CH3C(O)CHC(CH3)OSiH2SiH3 (acac is acetylacetonate, C5H7O2)", "note": "Its own record has doubts.", "ωB97M-V": 30.4, "PW6B95-D3(BJ)": 21.7, "PBE0-D3(BJ)": 22.4, "r²SCAN-D4": 40.3}, {"member": "Ru(acac)2(CO)2 + SiH(CH3)3 → RuH(acac)(CO)2 + Si(CH3)3(OC(CH3)(CHC(CH3)(O))) (acac is acetylacetonate, C5H7O2)", "note": "Its own record has doubts.", "ωB97M-V": 12.4, "PW6B95-D3(BJ)": 5.3, "PBE0-D3(BJ)": 2.8, "r²SCAN-D4": 20.4}, {"member": "Ru(acac)2(CO)2 + SiH2Cl2 → Ru(SiHCl2)(acac)(CO)2 + Hacac (acac is acetylacetonate, C5H7O2)", "note": "Its own record has doubts.", "ωB97M-V": -5.9, "PW6B95-D3(BJ)": -20.9, "PBE0-D3(BJ)": -34.3, "r²SCAN-D4": -10.1}, {"member": "Ru(acac)2(CO)2 + SiH2Cl2 → Ru(acac)Cl(CO)2 + SiH2ClOC(CH3)(CHC(CH3)(O)) (acac is acetylacetonate, C5H7O2)", "ωB97M-V": 82.0, "PW6B95-D3(BJ)": 70.8, "PBE0-D3(BJ)": 72.4, "r²SCAN-D4": 86.9}, {"member": "Ru(acac)2(CO)2 + SiH2Cl2 → RuH(acac)(CO)2 + SiHCl2OC(CH3)(CHC(CH3)(O)) (acac is acetylacetonate, C5H7O2)", "note": "Its own record has doubts.", "ωB97M-V": -10.1, "PW6B95-D3(BJ)": -19.0, "PBE0-D3(BJ)": -20.4, "r²SCAN-D4": -5.8}, {"member": "Ru(acac)2(CO)2 + SiH2I2 → Ru(acac)I(CO)2 + SiH2IOC(CH3)(CHC(CH3)(O)) (acac is acetylacetonate, C5H7O2)", "ωB97M-V": 30.5, "PW6B95-D3(BJ)": 20.2, "PBE0-D3(BJ)": 25.7, "r²SCAN-D4": 42.0}, {"member": "Ru(acac)2(CO)2 + SiH3N(CH3)2 → Ru(N(CH3)2)(acac)(CO)2 + SiH3OC(CH3)(CHC(CH3)(O)) (acac is acetylacetonate, C5H7O2)", "note": "Its own record has doubts.", "ωB97M-V": 145.4, "PW6B95-D3(BJ)": 127.9, "PBE0-D3(BJ)": 126.9, "r²SCAN-D4": 129.8}, {"member": "Ru(acac)2(CO)2 + SiH4 → Ru(SiH3)(acac)(CO)2 + Hacac (acac is acetylacetonate, C5H7O2)", "note": "Its own record has doubts.", "ωB97M-V": 20.3, "PW6B95-D3(BJ)": 5.0, "PBE0-D3(BJ)": -9.2, "r²SCAN-D4": 14.9}], "agreement": {"margin": 4.0, "all methods": {"on_each_member's_sign": {"agree": 24, "disagree": 1, "too_close_to_tell": 1}, "on_each_pair's_order": {"agree": 304, "disagree": 9, "too_close_to_tell": 12}}, "PW6B95-D3(BJ) against ωB97M-V": {"on_each_member's_sign": {"agree": 26, "disagree": 0}, "on_each_pair's_order": {"agree": 310, "disagree": 0, "too_close_to_tell": 15}, "mean_difference": -11.4, "mean_absolute_difference_as_percent_of_the_mean_size": 14.5, "mean_absolute_difference_in_changes_between_members_as_percent_of_their_mean_size": 4.0}, "PBE0-D3(BJ) against ωB97M-V": {"on_each_member's_sign": {"agree": 24, "disagree": 1, "too_close_to_tell": 1}, "on_each_pair's_order": {"agree": 308, "disagree": 2, "too_close_to_tell": 15}, "mean_difference": -14.9, "mean_absolute_difference_as_percent_of_the_mean_size": 19.0, "mean_absolute_difference_in_changes_between_members_as_percent_of_their_mean_size": 8.0}, "r²SCAN-D4 against ωB97M-V": {"on_each_member's_sign": {"agree": 26, "disagree": 0}, "on_each_pair's_order": {"agree": 307, "disagree": 6, "too_close_to_tell": 12}, "mean_difference": -3.92, "mean_absolute_difference_as_percent_of_the_mean_size": 11.1, "mean_absolute_difference_in_changes_between_members_as_percent_of_their_mean_size": 10.8}}}, {"quantity": "the enthalpy of the fastest path's highest saddle over the free reactants at 298 K, in kJ/mol", "methods_and_checks": ["Single points in def2-TZVPD in PySCF, on ωB97X-D3(BJ) structures (or in a few cases ωB97X-V's) that the learned potential OrbMol-v2 proposed, with harmonic thermal terms. Each is one reaction of free molecules in the gas, which was listed by rule, and the pair may react faster in another way. Against measurements on small molecules, ωB97M-V missed three of our five marks. Its reaction enthalpies are off by 7 kJ/mol on average (8%) in 27 cases with no transition metal, which passed, and by 20 (24%) in 14 with one, which missed. Its 16 rates of abstraction are off threefold on average, which passed. Its 12 other rates are off twentyfold, and their changes between like cases by 106%, which missed. The worst are its only two of transition metals: Ti(NMe2)4 with NH3 is ten million times too slow, for no known reason, and Fe(CO)4 with H2, which changes spin, 20,000 times too fast. Its 20 activation energies are off by 7 kJ/mol (42%), which missed. In that order CCSD(T), which lacks that Ti case, is off by 6%, 16%, elevenfold, eightfold and 21%. Four more cases have no calculated rate. Nearly all the rates are of silanes and germanes, and none is of Mo, W, Ru, Rh or Ir, nor of an exchange between centres, a silylation, an addition to an oxo or a transfer of O."], "members": [{"member": "Ru(acac)2(CO)2 + (CH3)2NNH2 → Ru(CH3N(CH3)NH)(acac)(CO)2 + Hacac (acac is acetylacetonate, C5H7O2)", "ωB97M-V": 71.1, "PW6B95-D3(BJ)": 76.2, "PBE0-D3(BJ)": 67.2, "r²SCAN-D4": 69.3}, {"member": "Ru(acac)2(CO)2 + Al(CH3)2Cl → Ru(acac)Cl(CO)2 + Al(acac)(CH3)2 (acac is acetylacetonate, C5H7O2)", "note": "Its own record has doubts.", "ωB97M-V": -44.6, "PW6B95-D3(BJ)": -48.7, "PBE0-D3(BJ)": -43.2, "r²SCAN-D4": -34.8}, {"member": "Ru(acac)2(CO)2 + Al(CH3)3 → Ru(acac)(CH3)(CO)2 + Al(acac)(CH3)2 (acac is acetylacetonate, C5H7O2)", "ωB97M-V": 12.6, "PW6B95-D3(BJ)": 6.7, "PBE0-D3(BJ)": 18.4, "r²SCAN-D4": 22.6}, {"member": "Ru(acac)2(CO)2 + AlCl3 → Ru(acac)Cl(CO)2 + Al(acac)Cl2 (acac is acetylacetonate, C5H7O2)", "note": "Its own record has doubts.", "ωB97M-V": -98.9, "PW6B95-D3(BJ)": -103.8, "PBE0-D3(BJ)": -98.6, "r²SCAN-D4": -86.4}, {"member": "Ru(acac)2(CO)2 + AlH3 → RuH(acac)(CO)2 + AlH2(acac) (acac is acetylacetonate, C5H7O2)", "note": "Its own record has doubts.", "ωB97M-V": -48.7, "PW6B95-D3(BJ)": -52.4, "PBE0-D3(BJ)": -46.0, "r²SCAN-D4": -45.3}, {"member": "Ru(acac)2(CO)2 + BCl3 → Ru(acac)Cl(CO)2 + BCl2OC(CH3)(CHC(CH3)(O)) (acac is acetylacetonate, C5H7O2)", "note": "Its own record has doubts.", "ωB97M-V": -22.2, "PW6B95-D3(BJ)": -19.0, "PBE0-D3(BJ)": -17.0, "r²SCAN-D4": -3.6}, {"member": "Ru(acac)2(CO)2 + BH3 → RuH(acac)(CO)2 + BH2OC(CH3)(CHC(CH3)(O)) (acac is acetylacetonate, C5H7O2)", "note": "Its own record has doubts.", "ωB97M-V": -19.4, "PW6B95-D3(BJ)": -28.8, "PBE0-D3(BJ)": -26.3, "r²SCAN-D4": -21.9}, {"member": "Ru(acac)2(CO)2 + H2O2 → Ru(acac)(OOH)(CO)2 + Hacac (acac is acetylacetonate, C5H7O2)", "note": "Its own record has doubts.", "ωB97M-V": 23.4, "PW6B95-D3(BJ)": 28.6, "PBE0-D3(BJ)": 20.9, "r²SCAN-D4": 10.0}, {"member": "Ru(acac)2(CO)2 + HCl → Ru(acac)Cl(CO)2 + Hacac (acac is acetylacetonate, C5H7O2)", "ωB97M-V": 67.2, "PW6B95-D3(BJ)": 67.0, "PBE0-D3(BJ)": 65.1, "r²SCAN-D4": 70.7}, {"member": "Ru(acac)2(CO)2 + HI → Ru(acac)I(CO)2 + Hacac (acac is acetylacetonate, C5H7O2)", "ωB97M-V": 49.3, "PW6B95-D3(BJ)": 47.1, "PBE0-D3(BJ)": 43.7, "r²SCAN-D4": 52.6}, {"member": "Ru(acac)2(CO)2 + N2H4 → Ru(NH2NH)(acac)(CO)2 + Hacac (acac is acetylacetonate, C5H7O2)", "ωB97M-V": 82.2, "PW6B95-D3(BJ)": 84.4, "PBE0-D3(BJ)": 82.6, "r²SCAN-D4": 75.8}, {"member": "Ru(acac)2(CO)2 + Si2H6 → Ru(SiH3)(acac)(CO)2 + SiH3OC(CH3)(CHC(CH3)(O)) (acac is acetylacetonate, C5H7O2)", "note": "Its own record has doubts.", "ωB97M-V": 126.1, "PW6B95-D3(BJ)": 122.7, "PBE0-D3(BJ)": 128.6, "r²SCAN-D4": 138.6}, {"member": "Ru(acac)2(CO)2 + Si2H6 → RuH(acac)(CO)2 + CH3C(O)CHC(CH3)OSiH2SiH3 (acac is acetylacetonate, C5H7O2)", "note": "Its own record has doubts.", "ωB97M-V": 100.9, "PW6B95-D3(BJ)": 98.4, "PBE0-D3(BJ)": 98.4, "r²SCAN-D4": 114.8}, {"member": "Ru(acac)2(CO)2 + SiH(CH3)3 → RuH(acac)(CO)2 + Si(CH3)3(OC(CH3)(CHC(CH3)(O))) (acac is acetylacetonate, C5H7O2)", "note": "Its own record has doubts.", "ωB97M-V": 71.1, "PW6B95-D3(BJ)": 69.2, "PBE0-D3(BJ)": 69.5, "r²SCAN-D4": 71.4}, {"member": "Ru(acac)2(CO)2 + SiH2Cl2 → Ru(SiHCl2)(acac)(CO)2 + Hacac (acac is acetylacetonate, C5H7O2)", "note": "Its own record has doubts.", "ωB97M-V": 83.3, "PW6B95-D3(BJ)": 82.9, "PBE0-D3(BJ)": 66.6, "r²SCAN-D4": 72.6}, {"member": "Ru(acac)2(CO)2 + SiH2Cl2 → Ru(acac)Cl(CO)2 + SiH2ClOC(CH3)(CHC(CH3)(O)) (acac is acetylacetonate, C5H7O2)", "ωB97M-V": 72.7, "PW6B95-D3(BJ)": 72.5, "PBE0-D3(BJ)": 81.0, "r²SCAN-D4": 91.0}, {"member": "Ru(acac)2(CO)2 + SiH2Cl2 → RuH(acac)(CO)2 + SiHCl2OC(CH3)(CHC(CH3)(O)) (acac is acetylacetonate, C5H7O2)", "note": "Its own record has doubts.", "ωB97M-V": 69.4, "PW6B95-D3(BJ)": 66.2, "PBE0-D3(BJ)": 72.9, "r²SCAN-D4": 82.1}, {"member": "Ru(acac)2(CO)2 + SiH2I2 → Ru(acac)I(CO)2 + SiH2IOC(CH3)(CHC(CH3)(O)) (acac is acetylacetonate, C5H7O2)", "ωB97M-V": 55.9, "PW6B95-D3(BJ)": 49.1, "PBE0-D3(BJ)": 56.8, "r²SCAN-D4": 71.2}, {"member": "Ru(acac)2(CO)2 + SiH4 → Ru(SiH3)(acac)(CO)2 + Hacac (acac is acetylacetonate, C5H7O2)", "note": "Its own record has doubts.", "ωB97M-V": 95.4, "PW6B95-D3(BJ)": 93.2, "PBE0-D3(BJ)": 75.4, "r²SCAN-D4": 80.4}], "agreement": {"margin": 4.0, "all methods": {"on_each_member's_sign": {"agree": 18, "disagree": 0, "too_close_to_tell": 1}, "on_each_pair's_order": {"agree": 143, "disagree": 8, "too_close_to_tell": 20}}, "PW6B95-D3(BJ) against ωB97M-V": {"on_each_member's_sign": {"agree": 19, "disagree": 0}, "on_each_pair's_order": {"agree": 158, "disagree": 0, "too_close_to_tell": 13}, "mean_difference": -1.86, "mean_absolute_difference_as_percent_of_the_mean_size": 5.5, "mean_absolute_difference_in_changes_between_members_as_percent_of_their_mean_size": 6.5}, "PBE0-D3(BJ) against ωB97M-V": {"on_each_member's_sign": {"agree": 19, "disagree": 0}, "on_each_pair's_order": {"agree": 149, "disagree": 4, "too_close_to_tell": 18}, "mean_difference": -1.62, "mean_absolute_difference_as_percent_of_the_mean_size": 7.6, "mean_absolute_difference_in_changes_between_members_as_percent_of_their_mean_size": 11.2}, "r²SCAN-D4 against ωB97M-V": {"on_each_member's_sign": {"agree": 18, "disagree": 0, "too_close_to_tell": 1}, "on_each_pair's_order": {"agree": 146, "disagree": 6, "too_close_to_tell": 19}, "mean_difference": 4.44, "mean_absolute_difference_as_percent_of_the_mean_size": 15.1, "mean_absolute_difference_in_changes_between_members_as_percent_of_their_mean_size": 18.1}}}]}